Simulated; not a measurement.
{"formula": "Y3PtAl5", "space_group": "P-62m", "property": "plasma frequency and Fermi velocity", "method": {"name": "r²SCAN", "program": "The DFT code and BoltzTraP2 26.3.1", "known_error": "In our tests on 28 metals, its plasma frequencies missed the measured ones by 13% in the median and were mostly too high, most of all in the magnets Fe and FeSn, at 1.7 and 2.6 times the measured."}, "notes": ["BoltzTraP2 interpolated the bands from 231 irreducible k-points. The sums over the Fermi surface are at 300 K, without spin–orbit coupling. The plasma frequency is Drude's, unscreened. All electrons are taken to have one mean free path λ, which isn't calculated. Correlations that make electrons heavier are left out."], "structure": {"cell": {"a": 7.029, "c": 4.326}, "sites": [["Y", "3f", 0.4136, 0, 0], ["Pt", "1a", 0, 0, 0], ["Al", "2d", "1/3", "2/3", 0.5], ["Al", "3g", 0.7685, 0, 0.5]], "relaxed_in": "r²SCAN", "starting_structure": "a guess, made by putting other elements into another crystal's structure, and relaxing or resizing it with learned potentials"}, "values": {"plasma_frequency_eV": 3.01, "rms_fermi_velocity_1e5_m_per_s": 5.13, "resistivity_times_mean_free_path_1e-16_ohm_m2": 29.1, "lowest_plasma_frequency_eV": 2.98, "highest_plasma_frequency_eV": 3.08, "resistivity_times_mean_free_path_along_best_axis_1e-16_ohm_m2": 26.4, "resistivity_times_mean_free_path_along_worst_axis_1e-16_ohm_m2": 30.6}, "ground_state": {"method": "r²SCAN", "program": "dft", "energy_above_hull_meV_per_atom": 0, "magnetic_order": "none"}, "notes_on_the_results": {"notes": ["The plasma frequency is 2.98 eV in the ab plane and 3.08 along c, with a root mean square of 3.01. On their own k-mesh, these sums have 0.27 states per eV and atom at the Fermi level.", "The resistivity times λ is 30.6 × 10⁻¹⁶ Ω m² in the ab plane and 26.4 along c, with a harmonic mean of 29.1."]}, "run_times": {"this_property": ["r²SCAN single point with band energies (9 atoms, 324 k-points, bands at 48 k-points): 15 s on 4 vCPUs (AMD EPYC).", "r²SCAN single point with band energies, 4 runs (9 atoms, 324 k-points): from 10 s (bands at 112 k-points) to 14 s (bands at 320 k-points) on 16 vCPUs (AMD EPYC), summing to 48 s.", "BoltzTraP2, band interpolation and Boltzmann transport, 3 runs (9 atoms, 6 bands): from 6 s (48 irreducible k-points) to 9 s (231 irreducible k-points) on 4 vCPUs (AMD EPYC), summing to 22 s.", "Together these used 15 vCPU-minutes."]}}